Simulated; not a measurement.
{"material": "P-3m1 PtSe₂(0001) on C2/m MgV₂O₆(001)", "family": "metals on semiconductors and insulators", "design": {"substrate": "MgV2O6", "film": "PtSe2", "fit": 1}, "method": "One abrupt interface between two stoichiometric slabs in vacuum, at 0 K, with the film strained to the substrate. Each crystal was relaxed beforehand in r²SCAN+rVV10 in VASP. The learned potential PET-MAD ranked its faces and endings, and with D3 chose the arrangement, and but for a ferromagnet set the film's thinning and inner displacements and each slab's far face, which DFT holds as they are. r²SCAN+rVV10 in our DFT code (PAW, 480 eV, dipole correction) relaxed up to 6 Å on each side of the interface, and the same atoms of each slab alone, for up to three pairs of endings. The values are those of the pair with the highest work of separation less what its two cuts cost in the potential. Band edges are those of the unstrained bulk crystals in HSE06, plus any spin–orbit shift from r²SCAN in VASP, lined up by the atoms' potentials in each slab's middle, and followed to the interface along any field there.", "check_against_measurements": {"summary": "The barriers were compared with published measurements on 249 pairs, whatever face was measured and with a pair's two barriers related by its measured gap, and were 0.45 eV off for electrons and 0.53 for holes (root mean square), with the largest misses on wide gaps. Their differences between two substrates under one metal beat predicting none, though for electrons only narrowly without the gaps of over 5 eV, but those between two metals on one substrate didn't: they were 0.44 eV off against 0.38, though 70% of those measured at 0.2 eV or more had the right sign. The works were compared with those of 62 pairs, mostly from liquid drops on ceramics or glass and then raised by 28% (the median by which the solid metals' calculated surface energies exceed their liquids' measured surface tensions), and were 0.76 J/m² too high on average, most of all on nitrides, SiC and diamond, and their differences were worse than predicting none (1.04 against 0.54 J/m²). The dipole is unchecked. Where two metals' barriers were calculated to differ by 0.65 eV or more, the measured difference was typically a third of that, so a ranking of metals is the calculation's, and may not hold in real contacts. The 25 electron barriers that were calculated at 0.6 eV or less, with 1.5 eV or more for holes, were 0.5 eV too low on average. About a fifth of the library was added after this comparison: most of its magnets, ordered alloys and semimetals, every crystal of over 24 atoms, and those with Pr, Nd or a noble gas. Eleven electron barriers with those metals, seven of them Cr's, were then 0.77 eV off, or 0.43 without Cr on BN, which was 2.2 eV too low. Three more were stopped unfinished.", "properties": {"electron barrier": {"bar": "missed, with an error in a change of substrate of 0.63 eV, against a bar of 0.40 and 1.31 for predicting no change", "least_change_taken_as_resolved": "0.65 eV"}, "hole barrier": {"bar": "missed, with an error in a change of substrate of 0.80 eV, against a bar of 0.40 and 1.71 for predicting no change", "least_change_taken_as_resolved": "0.8 eV"}}, "failed": {"a barrier's change between two metals on one substrate": "an error of 0.44 eV, against a bar of 0.40 and 0.38 for predicting no change", "work of separation": "an error in a change of 1.04 J/m², against a bar of 0.45 and 0.54 for predicting no change"}}, "known_limit": "Against measurements of liquid metals on crystals with a gap, this method's works of separation did worse than predicting no change. They are those of ideal, clean faces, and can be many times the measured ones, above all on diamond, SiC and nitrides. Our DFT code often warns that a k-mesh, which is shifted off Γ, lacks the crystal's symmetry. For 107 bulk crystals with that warning, the HSE06 gaps were within 0.1 eV of VASP's. Its effect on the slabs is untested.", "warnings": ["Nothing tests whether the two crystals would react, or whether this interface could be grown. Other faces, endings or oxygen contents can give very different values."], "substrate": {"formula": "MgV2O6", "space_group": "C2/m", "lattice_lengths_A": [9.242, 3.469, 6.634], "face": "(001)", "cells_in_the_ending": 1, "outer_planes_before_relaxing": "O, V at 0.5 Å, O at 0.9 Å, O at 2.0 Å", "hse06_gap_eV": 3.98, "spin_orbit_coupling_included": false, "bare_ionisation_energy_eV": 8.02, "bare_electron_affinity_eV": 4.04}, "film": {"formula": "PtSe2", "space_group": "P-3m1", "lattice_lengths_A": [3.73, 3.73, 5.346], "face": "(0001)", "cells_in_the_ending": 1, "outer_planes_before_relaxing": "Se, Pt at 1.3 Å, Se at 2.6 Å", "bare_work_function_eV": 4.94}, "fit": "8 cells of PtSe₂(0001) on 6 of MgV₂O₆(001), with [14-50] along [1-50], in 96.2 Å² and 234 atoms; the film is strained by +0.6% and −0.8% in the plane and +0.2% along its normal", "values": {"electron_barrier_eV": 1.23, "hole_barrier_eV": 2.75, "work_of_separation_J_per_m2": 0.34, "shortest_distance_across_A": 2.97, "interface_dipole_eV": -0.33}, "standard_errors": {}, "definitions": {"electron_barrier_eV": "The substrate's conduction edge less the Fermi level.", "hole_barrier_eV": "The Fermi level less the substrate's valence edge.", "work_of_separation_J_per_m2": "The energy to part the interface into two relaxed slabs, with the film still strained.", "shortest_distance_across_A": "The shortest distance between an atom of the substrate and one of the film.", "interface_dipole_eV": "How far joining raises the film's levels against the substrate's, from where a common vacuum level puts them."}, "search": ["the learned potential PET-MAD, with D3's dispersion, relaxed 32 placings, and has a work of separation of 0.36 J/m² for this one", "MgV₂O₆ ends, before relaxing and in one cell of its face, in O, V at 0.5 Å, O at 0.9 Å, O at 2.0 Å", "PtSe₂ ends, before relaxing and in one cell of its face, in Se, Pt at 1.3 Å, Se at 2.6 Å"], "other_endings": [], "bonding": "shortest distance across 2.97 Å (Se–O, the film's atom first); contacts within 1.17 times their covalent radii and 0.7 Å of both atoms' shortest: Se–V 3.1 per nm² at 3.03–3.13 Å", "structure": {"cell_A": [[8.672, 4.621, 0.0], [-3.469, 9.242, 0.0], [0.0, 0.0, 48.0]], "symbols": "O V O O Mg O O V O O V O O Mg O O V O O V O O Mg O O V O O V O O Mg O O V O O V O O Mg O O V O O V O O Mg O O V O O V O O Mg O O V O O V O O Mg O O V O O V O O Mg O O V O O V O O Mg O O V O O V O O Mg O O V O O V O O Mg O O V O O V O O Mg O O V O O V O O Mg O O V O O V O O Mg O O V O O V O O Mg O O V O O V O O Mg O O V O O V O O Mg O O V O Se Pt Se Se Pt Se Se Pt Se Se Pt Se Se Pt Se Se Pt Se Se Pt Se Se Pt Se Se Pt Se Se Pt Se Se Pt Se Se Pt Se Se Pt Se Se Pt Se Se Pt Se Se Pt Se Se Pt Se Se Pt Se Se Pt Se Se Pt Se Se Pt Se Se Pt Se Se Pt Se Se Pt Se", "substrate_atoms": 162, "positions_from_the_learned_potential_A": [[0.0, 5.67, 7.32], [1.74, 5.91, 7.97], [1.74, 7.46, 8.45], [1.74, 4.99, 9.37], [1.73, 8.56, 10.13], [0.0, 7.42, 10.84], [0.0, 4.98, 11.88], [0.0, 6.6, 12.28], [1.73, 6.85, 12.83], [-0.0, 8.28, 13.58], [1.73, 8.55, 14.11], [-0.0, 5.56, 14.51], [1.73, 7.72, 15.57], [0.0, 6.58, 16.24], [1.73, 5.45, 16.91], [0.0, 7.61, 17.98], [0.0, 9.24, 18.37], [0.0, 4.88, 18.91], [1.73, 6.32, 19.65], [0.0, 6.58, 20.19], [0.0, 8.2, 20.6], [-0.0, 5.76, 21.65], [-1.73, 4.64, 22.34], [1.76, 8.17, 23.08], [1.76, 5.71, 24.04], [1.76, 7.28, 24.49], [0.05, 7.52, 25.1], [1.74, 10.29, 7.32], [3.47, 10.53, 7.97], [3.47, 12.08, 8.45], [3.47, 9.61, 9.37], [6.93, 3.94, 10.13], [5.2, 2.8, 10.84], [1.74, 9.6, 11.88], [1.74, 11.22, 12.28], [3.47, 11.47, 12.83], [5.2, 3.66, 13.58], [6.94, 3.93, 14.11], [1.73, 10.18, 14.51], [3.47, 12.34, 15.57], [1.73, 11.2, 16.24], [3.47, 10.07, 16.91], [5.2, 2.99, 17.98], [5.2, 4.62, 18.37], [1.73, 9.5, 18.91], [3.47, 10.94, 19.65], [1.73, 11.19, 20.19], [5.2, 3.57, 20.59], [1.74, 10.37, 21.64], [0.0, 9.23, 22.33], [3.45, 12.77, 23.1], [3.45, 10.32, 24.07], [3.45, 11.89, 24.52], [5.15, 2.92, 25.13], [1.74, 1.05, 7.32], [0.0, 10.53, 7.97], [3.47, 2.84, 8.45], [0.0, 9.61, 9.37], [3.47, 3.94, 10.13], [1.74, 2.8, 10.84], [-1.73, 9.6, 11.88], [1.74, 1.97, 12.28], [3.47, 2.22, 12.83], [1.73, 3.66, 13.58], [3.47, 3.93, 14.11], [1.73, 0.94, 14.51], [3.47, 3.1, 15.57], [1.73, 1.96, 16.24], [0.0, 10.07, 16.91], [1.73, 2.99, 17.98], [1.73, 4.62, 18.37], [-1.73, 9.5, 18.91], [-0.0, 10.94, 19.65], [1.73, 1.95, 20.2], [1.73, 3.57, 20.61], [1.74, 1.11, 21.64], [5.19, 13.84, 22.32], [3.44, 3.54, 23.1], [-0.01, 10.31, 24.04], [3.44, 2.63, 24.5], [1.68, 2.89, 25.13], [3.47, 5.67, 7.32], [5.21, 5.91, 7.97], [5.21, 7.46, 8.45], [5.21, 4.99, 9.37], [5.2, 8.56, 10.13], [3.47, 7.42, 10.84], [3.47, 4.98, 11.88], [3.47, 6.6, 12.28], [5.2, 6.85, 12.83], [3.47, 8.28, 13.58], [5.2, 8.55, 14.11], [3.47, 5.56, 14.51], [5.2, 7.72, 15.57], [3.47, 6.58, 16.24], [5.2, 5.45, 16.91], [3.47, 7.61, 17.98], [3.47, 9.24, 18.37], [3.47, 4.88, 18.91], [5.2, 6.32, 19.65], [3.47, 6.58, 20.19], [3.47, 8.2, 20.6], [3.47, 5.74, 21.64], [1.73, 4.62, 22.34], [5.22, 8.18, 23.05], [5.22, 5.7, 23.99], [5.22, 7.26, 24.45], [3.53, 7.51, 25.1], [5.2, 10.29, 7.32], [-1.73, 5.91, 7.97], [-1.73, 7.46, 8.45], [-1.73, 4.99, 9.37], [-1.74, 8.56, 10.13], [5.2, 12.05, 10.84], [5.2, 9.6, 11.88], [5.2, 11.22, 12.28], [-1.73, 6.85, 12.83], [5.2, 12.91, 13.58], [-1.73, 8.55, 14.11], [5.2, 10.18, 14.51], [-1.73, 7.72, 15.57], [5.2, 11.2, 16.24], [-1.73, 5.45, 16.91], [5.2, 12.23, 17.98], [5.2, 13.86, 18.37], [5.2, 9.5, 18.91], [-1.73, 6.32, 19.65], [5.2, 11.2, 20.19], [5.2, 12.82, 20.59], [5.21, 10.39, 21.65], [3.48, 9.25, 22.34], [-1.72, 8.15, 23.1], [-1.74, 5.71, 24.09], [-1.73, 7.28, 24.52], [5.19, 12.17, 25.11], [6.94, 5.67, 7.32], [0.0, 1.29, 7.97], [0.0, 2.84, 8.45], [0.0, 0.37, 9.37], [-0.0, 3.94, 10.13], [6.94, 7.42, 10.84], [6.94, 4.98, 11.88], [6.94, 6.6, 12.28], [0.0, 2.22, 12.83], [6.94, 8.28, 13.58], [0.0, 3.93, 14.11], [6.94, 5.56, 14.51], [0.0, 3.1, 15.57], [6.94, 6.58, 16.24], [0.0, 0.83, 16.91], [6.94, 7.61, 17.98], [6.94, 9.24, 18.37], [6.94, 4.88, 18.91], [-0.0, 1.7, 19.65], [6.94, 6.58, 20.2], [6.94, 8.19, 20.61], [6.94, 5.73, 21.63], [5.19, 4.6, 22.32], [-0.01, 3.56, 23.07], [-0.0, 1.07, 23.99], [-0.01, 2.63, 24.46], [6.94, 7.5, 25.11], [-0.06, 8.98, 40.68], [1.61, 10.32, 39.37], [1.98, 8.21, 38.08], [-0.02, 8.98, 35.37], [1.65, 10.33, 34.07], [2.02, 8.21, 32.76], [0.01, 8.99, 30.08], [1.69, 10.33, 28.79], [2.05, 8.2, 27.51], [2.33, 6.09, 40.68], [4.0, 7.44, 39.37], [4.37, 5.32, 38.08], [2.37, 6.1, 35.37], [4.04, 7.44, 34.07], [4.41, 5.32, 32.76], [2.41, 6.08, 30.06], [4.08, 7.44, 28.78], [4.46, 5.34, 27.45], [4.93, 13.02, 40.68], [-2.07, 9.75, 39.37], [-1.7, 7.63, 38.08], [4.97, 13.03, 35.37], [-2.03, 9.75, 34.07], [-1.66, 7.63, 32.76], [5.01, 13.05, 30.06], [-1.99, 9.75, 28.75], [-1.63, 7.59, 27.51], [-1.36, 5.51, 40.68], [0.31, 6.86, 39.37], [0.68, 4.74, 38.08], [-1.32, 5.52, 35.37], [0.35, 6.87, 34.07], [0.72, 4.75, 32.76], [-1.28, 5.49, 30.08], [0.39, 6.86, 28.8], [0.76, 4.77, 27.46], [1.03, 2.62, 40.68], [2.7, 3.97, 39.37], [3.07, 1.85, 38.08], [1.07, 2.63, 35.37], [2.74, 3.98, 34.07], [3.11, 1.86, 32.76], [1.12, 2.63, 30.03], [2.79, 3.98, 28.74], [3.18, 1.85, 27.48], [3.63, 9.55, 40.68], [5.3, 10.9, 39.37], [5.67, 8.78, 38.08], [3.67, 9.56, 35.37], [5.34, 10.91, 34.07], [5.71, 8.79, 32.76], [3.7, 9.55, 30.09], [5.37, 10.9, 28.81], [5.74, 8.81, 27.49], [6.01, 6.67, 40.68], [-0.99, 3.39, 39.37], [8.05, 5.9, 38.08], [6.05, 6.67, 35.37], [-0.95, 3.4, 34.07], [8.09, 5.9, 32.76], [6.1, 6.66, 30.04], [-0.9, 3.4, 28.76], [8.16, 5.91, 27.45], [4.71, 3.2, 40.68], [6.38, 4.55, 39.37], [3.28, 11.67, 38.08], [4.75, 3.21, 35.37], [6.42, 4.56, 34.07], [3.32, 11.68, 32.76], [4.8, 3.23, 30.05], [6.47, 4.56, 28.74], [3.38, 11.65, 27.5]], "relaxed_positions_A": [[0.0, 5.67, 7.32], [1.74, 5.91, 7.97], [1.74, 7.46, 8.45], [1.74, 4.99, 9.37], [1.73, 8.56, 10.13], [0.0, 7.42, 10.84], [0.0, 4.98, 11.88], [0.0, 6.6, 12.28], [1.73, 6.85, 12.83], [0.0, 8.28, 13.58], [1.73, 8.55, 14.11], [0.0, 5.56, 14.51], [1.73, 7.72, 15.57], [0.0, 6.58, 16.24], [1.73, 5.45, 16.91], [0.0, 7.61, 17.98], [0.0, 9.24, 18.37], [0.0, 4.88, 18.91], [1.73, 6.32, 19.65], [0.0, 6.58, 20.19], [0.0, 8.2, 20.59], [-0.0, 5.76, 21.64], [-1.72, 4.63, 22.33], [1.77, 8.16, 23.05], [1.77, 5.71, 24.03], [1.77, 7.27, 24.47], [0.06, 7.53, 25.07], [1.74, 10.29, 7.32], [3.47, 10.53, 7.97], [3.47, 12.08, 8.45], [3.47, 9.61, 9.37], [6.93, 3.94, 10.13], [5.2, 2.8, 10.84], [1.74, 9.6, 11.88], [1.74, 11.22, 12.28], [3.47, 11.47, 12.83], [5.2, 3.66, 13.58], [6.94, 3.93, 14.11], [1.73, 10.18, 14.51], [3.47, 12.34, 15.57], [1.73, 11.2, 16.24], [3.47, 10.07, 16.91], [5.2, 2.99, 17.98], [5.2, 4.62, 18.37], [1.73, 9.5, 18.91], [3.47, 10.94, 19.65], [1.73, 11.2, 20.19], [5.2, 3.58, 20.59], [1.74, 10.37, 21.64], [0.01, 9.23, 22.33], [3.44, 12.76, 23.09], [3.45, 10.31, 24.06], [3.45, 11.88, 24.51], [5.14, 2.91, 25.11], [1.74, 1.05, 7.32], [0.0, 10.53, 7.97], [3.47, 2.84, 8.45], [0.0, 9.61, 9.37], [3.47, 3.94, 10.13], [1.74, 2.8, 10.84], [-1.73, 9.6, 11.88], [1.74, 1.97, 12.28], [3.47, 2.22, 12.83], [1.73, 3.66, 13.58], [3.47, 3.93, 14.11], [1.73, 0.94, 14.51], [3.47, 3.1, 15.57], [1.73, 1.96, 16.24], [0.0, 10.07, 16.91], [1.73, 2.99, 17.98], [1.73, 4.62, 18.37], [-1.73, 9.5, 18.91], [0.0, 10.94, 19.65], [1.73, 1.96, 20.2], [1.73, 3.58, 20.6], [1.74, 1.12, 21.64], [5.19, 13.83, 22.33], [3.44, 3.52, 23.07], [-0.02, 10.31, 24.03], [3.44, 2.62, 24.48], [1.69, 2.9, 25.11], [3.47, 5.67, 7.32], [5.21, 5.91, 7.97], [5.21, 7.46, 8.45], [5.21, 4.99, 9.37], [5.2, 8.56, 10.13], [3.47, 7.42, 10.84], [3.47, 4.98, 11.88], [3.47, 6.6, 12.28], [5.2, 6.85, 12.83], [3.47, 8.28, 13.58], [5.2, 8.55, 14.11], [3.47, 5.56, 14.51], [5.2, 7.72, 15.57], [3.47, 6.58, 16.24], [5.2, 5.45, 16.91], [3.47, 7.61, 17.98], [3.47, 9.24, 18.37], [3.47, 4.88, 18.91], [5.2, 6.32, 19.65], [3.47, 6.58, 20.19], [3.47, 8.2, 20.6], [3.47, 5.74, 21.64], [1.73, 4.61, 22.33], [5.23, 8.17, 23.02], [5.23, 5.7, 23.99], [5.23, 7.26, 24.43], [3.55, 7.52, 25.07], [5.2, 10.29, 7.32], [-1.73, 5.91, 7.97], [-1.73, 7.46, 8.45], [-1.73, 4.99, 9.37], [-1.74, 8.56, 10.13], [5.2, 12.05, 10.84], [5.2, 9.6, 11.88], [5.2, 11.22, 12.28], [-1.73, 6.85, 12.83], [5.2, 12.91, 13.58], [-1.73, 8.55, 14.11], [5.2, 10.18, 14.51], [-1.73, 7.72, 15.57], [5.2, 11.2, 16.24], [-1.73, 5.45, 16.91], [5.2, 12.23, 17.98], [5.2, 13.86, 18.37], [5.2, 9.5, 18.91], [-1.73, 6.32, 19.65], [5.2, 11.2, 20.19], [5.2, 12.82, 20.59], [5.21, 10.39, 21.65], [3.49, 9.25, 22.33], [-1.72, 8.15, 23.09], [-1.73, 5.7, 24.07], [-1.72, 7.27, 24.51], [5.19, 12.16, 25.08], [6.94, 5.67, 7.32], [0.0, 1.29, 7.97], [0.0, 2.84, 8.45], [0.0, 0.37, 9.37], [-0.0, 3.94, 10.13], [6.94, 7.42, 10.84], [6.94, 4.98, 11.88], [6.94, 6.6, 12.28], [0.0, 2.22, 12.83], [6.94, 8.28, 13.58], [0.0, 3.93, 14.11], [6.94, 5.56, 14.51], [0.0, 3.1, 15.57], [6.94, 6.58, 16.24], [0.0, 0.83, 16.91], [6.94, 7.61, 17.98], [6.94, 9.24, 18.37], [6.94, 4.88, 18.91], [0.0, 1.7, 19.65], [6.94, 6.58, 20.2], [6.94, 8.2, 20.6], [6.94, 5.73, 21.63], [5.19, 4.59, 22.33], [0.0, 3.54, 23.04], [0.0, 1.07, 23.99], [-0.01, 2.63, 24.44], [6.96, 7.51, 25.09], [-0.07, 8.98, 40.72], [1.6, 10.33, 39.42], [1.97, 8.21, 38.13], [-0.03, 8.99, 35.42], [1.64, 10.34, 34.12], [2.01, 8.22, 32.81], [0.0, 8.99, 30.13], [1.68, 10.33, 28.83], [2.04, 8.21, 27.54], [2.31, 6.09, 40.72], [3.98, 7.44, 39.42], [4.35, 5.32, 38.13], [2.36, 6.1, 35.42], [4.02, 7.45, 34.12], [4.39, 5.33, 32.81], [2.4, 6.08, 30.1], [4.07, 7.45, 28.81], [4.44, 5.35, 27.46], [4.91, 13.02, 40.72], [-2.09, 9.75, 39.42], [-1.72, 7.63, 38.13], [4.96, 13.03, 35.42], [-2.05, 9.76, 34.12], [-1.68, 7.64, 32.81], [4.99, 13.06, 30.11], [-2.0, 9.76, 28.8], [-1.64, 7.61, 27.54], [-1.37, 5.51, 40.72], [0.3, 6.86, 39.42], [0.67, 4.74, 38.13], [-1.33, 5.52, 35.42], [0.34, 6.87, 34.12], [0.71, 4.75, 32.81], [-1.29, 5.5, 30.12], [0.38, 6.86, 28.84], [0.74, 4.78, 27.48], [1.01, 2.63, 40.72], [2.68, 3.97, 39.42], [3.05, 1.86, 38.13], [1.05, 2.63, 35.42], [2.72, 3.98, 34.12], [3.09, 1.86, 32.81], [1.1, 2.64, 30.07], [2.77, 3.98, 28.77], [3.17, 1.84, 27.5], [3.61, 9.56, 40.72], [5.28, 10.91, 39.42], [5.65, 8.79, 38.13], [3.66, 9.57, 35.42], [5.33, 10.91, 34.12], [5.69, 8.79, 32.81], [3.69, 9.55, 30.14], [5.36, 10.91, 28.85], [5.72, 8.82, 27.51], [6.0, 6.67, 40.72], [-1.0, 3.4, 39.42], [8.04, 5.9, 38.13], [6.04, 6.68, 35.42], [-0.96, 3.4, 34.12], [8.08, 5.91, 32.81], [6.09, 6.67, 30.07], [-0.92, 3.41, 28.78], [8.15, 5.9, 27.47], [4.7, 3.2, 40.72], [6.37, 4.55, 39.42], [3.27, 11.68, 38.13], [4.74, 3.21, 35.42], [6.41, 4.56, 34.12], [3.31, 11.68, 32.81], [4.78, 3.23, 30.08], [6.45, 4.56, 28.78], [3.37, 11.65, 27.53]], "largest_force_eV_per_A": 0.054}, "run_times": ["structure search with the learned potential PET-MAD and D3 (234 atoms): 416 s on 16 vCPUs (AMD EPYC).", "r²SCAN+rVV10 potentials and edges of a bulk crystal in our DFT code (9 atoms): 6 s on 16 vCPUs (AMD EPYC).", "HSE06 band edges of a bulk crystal in our DFT code (9 atoms): 11 s on 16 vCPUs (Intel Xeon).", "r²SCAN+rVV10 relaxation of a slab in our DFT code, 3 runs (72 to 234 atoms): 35 to 945 s each on 16 vCPUs (AMD EPYC).", "r²SCAN+rVV10 single point of a slab in our DFT code (234 atoms): 955 s on 60 vCPUs (Intel Xeon).", "r²SCAN+rVV10 single point of a slab in our DFT code, 2 runs (72 to 162 atoms): 113 to 143 s each on 16 vCPUs (AMD EPYC, Intel Xeon)."]}